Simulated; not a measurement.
{"material": "Fd-3m ZrW₂(111) on P4₂/mnm ZnF₂(101)", "family": "metals on semiconductors and insulators", "design": {"substrate": "ZnF2", "film": "ZrW2", "fit": 1}, "method": "One abrupt interface between two stoichiometric slabs in vacuum, at 0 K, with the film strained to the substrate. Indices are on the axes of each space group's standard setting. Each crystal was relaxed beforehand in r²SCAN+rVV10 in VASP. The learned potential PET-MAD ranked its faces and endings, and with D3 chose the arrangement, and but for magnetic metals and some other magnets set the film's thinning and inner displacements and each slab's far face, which DFT holds as they are. r²SCAN+rVV10 in our DFT code (PAW, 480 eV, dipole correction) relaxed up to 6 Å on each side of the interface, and the same atoms of each slab alone, for up to three pairs of endings. The values are those of the pair with the highest work of separation less the cost of its two cuts, which is the potential's less what the bare slabs gain in DFT. Band edges are those of the unstrained bulk crystals in HSE06, plus any spin–orbit shift from r²SCAN in VASP, lined up by the atoms' potentials in each slab's middle, and followed to the interface along any field there.", "check_against_measurements": {"summary": "The barriers were compared with published measurements on 249 pairs, whatever face was measured and with a pair's two barriers related by its measured gap, and were 0.45 eV off for electrons and 0.53 for holes (root mean square), with the largest misses on wide gaps. Their differences between two substrates under one metal beat predicting none, though for electrons only narrowly without the gaps of over 5 eV, but those between two metals on one substrate didn't: they were 0.44 eV off against 0.38, though 70% of those measured at 0.2 eV or more had the right sign. The works were compared with those of 62 pairs, mostly from liquid drops on ceramics or glass and then raised by 28% (the median by which the solid metals' calculated surface energies exceed their liquids' measured surface tensions), and were 0.76 J/m² too high on average, most of all on nitrides, SiC and diamond, and their differences were worse than predicting none (1.04 against 0.54 J/m²). The dipole is unchecked. Where two metals' barriers were calculated to differ by 0.65 eV or more, the measured difference was typically a third of that, so a ranking of metals is the calculation's, and may not hold in real contacts. The 25 electron barriers that were calculated at 0.6 eV or less, with 1.5 eV or more for holes, were 0.5 eV too low on average. About a fifth of the library was added after this comparison: most of its magnets, ordered alloys and semimetals, every crystal of over 24 atoms, and those with Pr, Nd or a noble gas. Eleven electron barriers with those metals, seven of them Cr's, were then 0.77 eV off, or 0.43 without Cr on BN, which was 2.2 eV too low. Three more were stopped unfinished.", "properties": {"electron barrier": {"bar": "missed, with an error in a change of substrate of 0.63 eV, against a bar of 0.40 and 1.31 for predicting no change", "least_change_taken_as_resolved": "0.65 eV"}, "hole barrier": {"bar": "missed, with an error in a change of substrate of 0.80 eV, against a bar of 0.40 and 1.71 for predicting no change", "least_change_taken_as_resolved": "0.8 eV"}}, "failed": {"a barrier's change between two metals on one substrate": "an error of 0.44 eV, against a bar of 0.40 and 0.38 for predicting no change", "work of separation": "an error in a change of 1.04 J/m², against a bar of 0.45 and 0.54 for predicting no change"}}, "known_limit": "Against measurements of liquid metals on crystals with a gap, this method's works of separation did worse than predicting no change. They are those of ideal, clean faces, and can be many times the measured ones, above all on diamond, SiC and nitrides.", "warnings": ["Nothing tests how far the two crystals would react in time, or whether this interface could be grown. Other faces, endings or oxygen contents can give very different values."], "caution": "Some of these results are doubtful; see the notes after them.", "substrate": {"formula": "ZnF2", "space_group": "P4_2/mnm", "lattice_lengths_A": [4.683, 4.683, 3.132], "face": "(101)", "cells_in_the_ending": 1, "outer_planes_before_relaxing": "F₂, Zn₂ at 0.8 Å, F₂ at 1.6 Å, F₂ at 2.6 Å", "on_the_relaxed_bare_face": "each element's outermost atom lies at a depth of 0.0 Å for F and 0.8 Å for Zn", "hse06_gap_eV": 6.15, "r2scan_rvv10_gap_without_spin_orbit_coupling_eV": 4.2, "spin_orbit_coupling_included": true, "bare_ionisation_energy_eV": 9.83, "bare_electron_affinity_eV": 3.68}, "film": {"formula": "ZrW2", "space_group": "Fd-3m", "lattice_lengths_A": [7.607, 7.607, 7.607], "face": "(111)", "cells_in_the_ending": 1, "outer_planes_before_relaxing": "Zr, W at 0.5 Å, Zr at 1.1 Å, W₃ at 2.7 Å", "on_the_relaxed_bare_face": "each element's outermost atom lies at a depth of 0.0 Å for Zr and 0.5 Å for W", "note": "The lattice lengths are the unstrained crystal's, and the bare levels the strained film's.", "bare_work_function_eV": 3.47}, "fit": "2 cells of ZrW₂(111) on 2 of ZnF₂(101), with [10-1] along [10-1], in 52.8 Å² and 120 atoms; the film is strained by +4.7% and +0.5% in the plane and −1.7% along its normal", "values": {"electron_barrier_eV": 0.98, "hole_barrier_eV": 5.17, "work_of_separation_J_per_m2": 3.01, "shortest_distance_across_A": 2.08, "interface_dipole_eV": -1.19}, "standard_errors": {}, "definitions": {"electron_barrier_eV": "The substrate's conduction edge less the Fermi level.", "hole_barrier_eV": "The Fermi level less the substrate's valence edge.", "work_of_separation_J_per_m2": "The energy to part the interface into two relaxed slabs, with the film still strained.", "shortest_distance_across_A": "The shortest distance between an atom of the substrate and one of the film.", "interface_dipole_eV": "How far joining raises the film's levels against the substrate's, from where a common vacuum level puts them."}, "search": ["the learned potential PET-MAD, with D3's dispersion, relaxed 30 placings of 3 pairs of endings, and has a work of separation of 2.75 J/m² for this one", "ZnF₂ ends, before relaxing and in one cell of its face, in F₂, Zn₂ at 0.8 Å, F₂ at 1.6 Å, F₂ at 2.6 Å", "ZrW₂ ends, before relaxing and in one cell of its face, in Zr, W at 0.5 Å, Zr at 1.1 Å, W₃ at 2.7 Å"], "other_endings": ["in the same DFT with ZrW₂ ending in Zr, W₃ at 1.6 Å, which ranks 0.65 J/m² behind: electron barrier 1.72 eV, hole barrier 4.43 eV, dipole −2.41 eV and work of separation 2.56 J/m², with a bare work function of 2.99 eV for ZrW₂ and Zr–F nearest across (its joined cell's furthest atom, of Zn, moved 2.01 Å; less sure, for a rearranged joined cell and the start of a reaction or of mixing)", "in the same DFT with ZrW₂ ending in W₃, Zr at 1.6 Å, W at 2.2 Å, Zr at 2.7 Å, which ranks 0.97 J/m² behind: electron barrier 2.45 eV, hole barrier 3.70 eV, dipole −1.20 eV and work of separation 2.02 J/m², with a bare work function of 4.94 eV for ZrW₂ and W–F nearest across (its joined cell's furthest atom, of Zn, moved 2.23 Å; less sure, for a rearranged joined cell and the start of a reaction or of mixing)"], "bonding": "shortest distance across 2.08 Å (Zr–F, the film's atom first); contacts within 1.17 times their covalent radii and 0.7 Å of both atoms' shortest: Zr–F 13.3 per nm² at 2.08–2.58 Å, W–F 5.7 per nm² at 2.18–2.30 Å, W–Zn 5.7 per nm² at 2.60–2.64 Å, Zr–Zn 3.8 per nm² at 3.07–3.13 Å", "structure": {"cell_A": [[0.0, 5.634, 0.0], [-9.366, 0.0, 0.0], [0.0, 0.0, 43.2]], "symbols": "F F Zn Zn F F F F Zn Zn F F F F Zn Zn F F F F Zn Zn F F F F Zn Zn F F F F Zn Zn F F F F Zn Zn F F F F Zn Zn F F F F Zn Zn F F F F Zn Zn F F F F Zn Zn F F F F Zn Zn F F F F Zn Zn F F F F Zn Zn F F W W W Zr W Zr W W W Zr W Zr W W W Zr W Zr W W W Zr W Zr W W W Zr W Zr W W W Zr W Zr", "substrate_atoms": 84, "positions_from_the_learned_potential_A": [[-3.29, 3.61, 6.92], [-3.74, 0.8, 6.92], [-4.54, 4.87, 7.71], [-2.49, 2.05, 7.71], [-1.41, 0.37, 8.38], [-0.93, 3.18, 8.38], [-3.26, 1.88, 9.55], [-3.77, 4.7, 9.55], [-4.72, 3.05, 10.25], [-2.31, 0.24, 10.25], [-1.42, 4.24, 11.04], [-0.92, 1.42, 11.04], [-3.26, 0.15, 12.07], [-3.76, 2.97, 12.07], [-4.68, 1.33, 12.86], [-2.34, 4.15, 12.86], [-1.42, 2.51, 13.65], [-0.92, 5.33, 13.65], [-3.26, 4.04, 14.68], [-3.76, 1.23, 14.68], [-4.68, 5.22, 15.46], [-2.34, 2.41, 15.46], [-1.42, 0.77, 16.25], [-0.92, 3.59, 16.25], [-3.26, 2.3, 17.28], [-3.76, 5.12, 17.28], [-4.68, 3.48, 18.07], [-2.34, 0.67, 18.07], [-1.42, 4.66, 18.86], [-0.92, 1.84, 18.86], [-3.21, 0.59, 19.93], [-3.79, 3.38, 19.87], [-4.65, 1.74, 20.63], [-2.43, 4.52, 20.67], [-1.4, 2.89, 21.33], [-0.85, 5.48, 21.52], [-3.63, 4.65, 22.36], [-3.7, 1.87, 22.47], [-4.64, 0.37, 23.5], [-4.72, 3.4, 23.52], [-1.9, 0.44, 24.03], [-1.58, 3.51, 23.87], [-7.97, 3.61, 6.92], [-8.43, 0.8, 6.92], [-9.22, 4.87, 7.71], [-7.17, 2.05, 7.71], [-6.1, 0.37, 8.38], [-5.61, 3.18, 8.38], [-7.94, 1.88, 9.55], [-8.45, 4.7, 9.55], [-0.04, 3.05, 10.25], [-6.99, 0.24, 10.25], [-6.11, 4.24, 11.04], [-5.6, 1.42, 11.04], [-7.95, 0.15, 12.07], [-8.44, 2.97, 12.07], [0.0, 1.33, 12.86], [-7.02, 4.15, 12.86], [-6.1, 2.51, 13.65], [-5.61, 5.33, 13.65], [-7.95, 4.04, 14.68], [-8.44, 1.23, 14.68], [0.0, 5.22, 15.46], [-7.02, 2.41, 15.46], [-6.1, 0.77, 16.25], [-5.61, 3.59, 16.25], [-7.95, 2.3, 17.28], [-8.44, 5.12, 17.28], [0.0, 3.48, 18.07], [-7.02, 0.67, 18.07], [-6.1, 4.66, 18.86], [-5.61, 1.84, 18.86], [-7.92, 0.53, 19.92], [-8.47, 3.44, 20.06], [-0.1, 1.51, 20.59], [-6.91, 4.55, 20.67], [-5.92, 3.08, 21.61], [-5.76, 0.37, 21.56], [-7.7, 4.71, 22.72], [-8.5, 2.02, 22.29], [-0.08, 3.85, 22.42], [-6.87, 1.79, 23.3], [-8.86, 0.41, 24.52], [-8.62, 3.27, 24.48], [-4.79, 0.6, 36.25], [-4.79, 3.34, 36.24], [-2.4, 4.79, 36.28], [-2.44, 1.97, 34.84], [-4.0, 4.79, 34.21], [-5.58, 1.97, 33.69], [-3.25, 3.38, 32.06], [-3.25, 0.56, 32.06], [-0.91, 1.97, 32.06], [-5.61, 1.97, 30.43], [-2.48, 1.98, 29.89], [-4.06, 4.79, 29.38], [-1.72, 0.57, 27.71], [-1.7, 3.39, 27.71], [-4.06, 1.99, 27.76], [-4.1, 4.79, 26.24], [-1.1, 4.87, 25.64], [-2.54, 2.06, 25.17], [-0.11, 3.42, 36.25], [-0.11, 0.52, 36.24], [-7.09, 1.97, 36.28], [-7.13, 4.79, 34.84], [-8.69, 1.97, 34.21], [-0.89, 4.79, 33.69], [-7.93, 0.56, 32.06], [-7.93, 3.38, 32.06], [-5.59, 4.79, 32.06], [-0.92, 4.79, 30.43], [-7.16, 4.79, 29.88], [-8.72, 1.97, 29.37], [-6.41, 3.38, 27.68], [-6.42, 0.56, 27.7], [-8.73, 4.78, 27.73], [-8.7, 1.96, 26.22], [-5.51, 1.89, 25.56], [-7.12, 4.8, 25.01]], "relaxed_positions_A": [[-3.29, 3.61, 6.92], [-3.74, 0.8, 6.92], [-4.54, 4.87, 7.71], [-2.49, 2.05, 7.71], [-1.41, 0.37, 8.38], [-0.93, 3.18, 8.38], [-3.26, 1.88, 9.55], [-3.77, 4.7, 9.55], [-4.72, 3.05, 10.25], [-2.31, 0.24, 10.25], [-1.42, 4.24, 11.04], [-0.92, 1.42, 11.04], [-3.26, 0.15, 12.07], [-3.76, 2.97, 12.07], [-4.68, 1.33, 12.86], [-2.34, 4.15, 12.86], [-1.42, 2.51, 13.65], [-0.92, 5.33, 13.65], [-3.26, 4.04, 14.68], [-3.76, 1.23, 14.68], [-4.68, 5.22, 15.46], [-2.34, 2.41, 15.46], [-1.42, 0.77, 16.25], [-0.92, 3.59, 16.25], [-3.26, 2.3, 17.28], [-3.76, 5.12, 17.28], [-4.68, 3.48, 18.07], [-2.34, 0.67, 18.07], [-1.42, 4.66, 18.86], [-0.92, 1.84, 18.86], [-3.25, 0.57, 19.88], [-3.74, 3.38, 19.82], [-4.65, 1.76, 20.65], [-2.45, 4.55, 20.71], [-1.36, 2.95, 21.29], [-0.85, 5.51, 21.49], [-3.66, 4.69, 22.34], [-3.64, 1.89, 22.37], [-4.6, 0.45, 23.56], [-4.69, 3.4, 23.55], [-1.83, 0.5, 23.99], [-1.64, 3.53, 23.85], [-7.97, 3.61, 6.92], [-8.43, 0.8, 6.92], [-9.22, 4.87, 7.71], [-7.17, 2.05, 7.71], [-6.1, 0.37, 8.38], [-5.61, 3.18, 8.38], [-7.94, 1.88, 9.55], [-8.45, 4.7, 9.55], [-0.04, 3.05, 10.25], [-6.99, 0.24, 10.25], [-6.11, 4.24, 11.04], [-5.6, 1.42, 11.04], [-7.95, 0.15, 12.07], [-8.44, 2.97, 12.07], [0.0, 1.33, 12.86], [-7.02, 4.15, 12.86], [-6.1, 2.51, 13.65], [-5.61, 5.33, 13.65], [-7.95, 4.04, 14.68], [-8.44, 1.23, 14.68], [0.0, 5.22, 15.46], [-7.02, 2.41, 15.46], [-6.1, 0.77, 16.25], [-5.61, 3.59, 16.25], [-7.95, 2.3, 17.28], [-8.44, 5.12, 17.28], [0.0, 3.48, 18.07], [-7.02, 0.67, 18.07], [-6.1, 4.66, 18.86], [-5.61, 1.84, 18.86], [-7.96, 0.52, 19.86], [-8.43, 3.41, 19.94], [-0.08, 1.54, 20.62], [-6.95, 4.57, 20.71], [-5.93, 3.09, 21.53], [-5.78, 0.39, 21.51], [-7.74, 4.74, 22.64], [-8.49, 2.06, 22.28], [-0.12, 3.88, 22.51], [-6.85, 1.85, 23.31], [-8.86, 0.41, 24.57], [-8.71, 3.37, 24.49], [-4.81, 0.61, 36.26], [-4.8, 3.35, 36.26], [-2.42, 4.79, 36.29], [-2.46, 1.98, 34.85], [-4.02, 4.8, 34.22], [-5.59, 1.98, 33.71], [-3.26, 3.39, 32.07], [-3.26, 0.57, 32.07], [-0.92, 1.98, 32.07], [-5.62, 1.98, 30.44], [-2.49, 1.98, 29.92], [-4.07, 4.79, 29.39], [-1.72, 0.58, 27.75], [-1.72, 3.39, 27.75], [-4.08, 1.98, 27.79], [-4.11, 4.79, 26.29], [-1.16, 4.87, 25.64], [-2.54, 2.05, 25.19], [-0.12, 3.42, 36.26], [-0.12, 0.53, 36.26], [-7.1, 1.98, 36.29], [-7.14, 4.8, 34.85], [-8.7, 1.98, 34.22], [-0.91, 4.79, 33.71], [-7.94, 0.57, 32.07], [-7.95, 3.38, 32.07], [-5.6, 4.8, 32.07], [-0.94, 4.8, 30.44], [-7.18, 4.79, 29.92], [-8.74, 1.98, 29.37], [-6.41, 3.39, 27.73], [-6.41, 0.56, 27.74], [-8.75, 4.79, 27.77], [-8.68, 1.98, 26.23], [-5.51, 1.93, 25.54], [-7.13, 4.81, 25.15]], "largest_force_eV_per_A": 0.046}, "notes_on_the_results": {"warnings": ["The joined cell has rearranged, moving an atom of F in ZnF₂ by 3.2 Å, and another search could end elsewhere.", "The crystals have begun to react or mix, and the values include that. These atoms have lost at least half of their shortest bonds to their own crystal, and are bonded to the other: 4 F of ZnF₂ (from Zn to Zr)."]}, "run_times": ["structure search with the learned potential PET-MAD and D3 (120 atoms): 286 s on 16 vCPUs (AMD EPYC).", "r²SCAN+rVV10 potentials and edges of a bulk crystal in our DFT code (6 atoms): 5 s on 16 vCPUs (AMD EPYC).", "HSE06 band edges of a bulk crystal in our DFT code (6 atoms): 7 s on 16 vCPUs (AMD EPYC).", "r²SCAN+rVV10 relaxation of a slab in our DFT code, 7 runs (36 to 120 atoms): 41 to 543 s each on 16 vCPUs (Intel Xeon).", "r²SCAN+rVV10 single point of a slab in our DFT code, 7 runs (36 to 120 atoms): 48 to 299 s each on 16 vCPUs (Intel Xeon)."]}